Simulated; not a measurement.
{"material": "F-43m TaRuSb(110) on I-42d ZnSnSb₂(110)", "family": "junctions of semiconductors and insulators", "design": {"substrate": "ZnSnSb2", "film": "TaRuSb", "fit": 1}, "method": "One abrupt interface between two stoichiometric slabs in vacuum, at 0 K, with the film strained to the substrate. Indices are on the axes of each space group's standard setting. Each crystal was relaxed beforehand in r²SCAN+rVV10 in VASP. The learned potential PET-MAD ranked its faces and endings, and with D3 chose the arrangement, and but for magnetic metals and some other magnets set the film's thinning and inner displacements and each slab's far face, which DFT holds as they are. r²SCAN+rVV10 in our DFT code (PAW, 480 eV, dipole correction) relaxed up to 6 Å on each side of the interface, and the same atoms of each slab alone, for up to three pairs of endings. The values are those of the pair with the highest work of separation less the cost of its two cuts, which is the potential's less what the bare slabs gain in DFT. Band edges are those of the unstrained bulk crystals in HSE06, plus any spin–orbit shift from r²SCAN in VASP, lined up by the atoms' potentials in each slab's middle, and followed to the interface along any field there.", "check_against_measurements": {"summary": "The valence offsets were compared with published measurements on 103 pairs, whatever face was measured, and the conduction offsets on 40, many of them derived from measured gaps. They were 0.91 and 0.93 eV off (root mean square). Half of the valence offsets were within 0.38 eV, but 19 missed by over 1 eV, and the worst by 3.9 eV. Sorted afterwards, those with a face that is said to be made neutral by a partly filled plane, or with a warning of a field, did no better than predicting no change, and those with a gap of over 6 eV were about 1.2 eV off. The work and the dipole are unchecked. About a fifth of the library was added after this comparison: most of its magnets, ordered alloys and semimetals, every crystal of over 24 atoms, and those with Pr, Nd or a noble gas.", "properties": {"valence offset": {"bar": "missed, with a mean error in a change of 0.92 eV, against a bar of 0.35 and 1.76 for predicting no change", "least_change_taken_as_resolved": "0.95 eV"}, "conduction offset": {"bar": "missed, with a mean error in a change of 0.70 eV, against a bar of 0.35 and 1.42 for predicting no change", "least_change_taken_as_resolved": "0.95 eV"}}}, "known_limit": "Our DFT code often warns that a k-mesh, which is shifted off Γ, lacks the crystal's symmetry. For 107 bulk crystals with that warning, the HSE06 gaps were within 0.1 eV of VASP's. Its effect on the slabs is untested.", "warnings": ["Nothing tests how far the two crystals would react in time, or whether this interface could be grown. Other faces, endings or oxygen contents can give very different values."], "caution": "Some of these results are doubtful; see the notes after them.", "substrate": {"formula": "ZnSnSb2", "space_group": "I-42d", "lattice_lengths_A": [6.287, 6.287, 12.616], "face": "(110)", "cells_in_the_ending": 1, "outer_planes_before_relaxing": "ZnSnSb₂, ZnSnSb₂ at 2.3 Å", "on_the_relaxed_bare_face": "each element's outermost atom lies at a depth of 0.0 Å for Sb, 0.8 Å for Sn and 0.8 Å for Zn", "hse06_gap_eV": 0.36, "r2scan_rvv10_gap_without_spin_orbit_coupling_eV": 0.23, "spin_orbit_coupling_included": true, "bare_ionisation_energy_eV": 4.61, "bare_electron_affinity_eV": 4.25}, "film": {"formula": "TaRuSb", "space_group": "F-43m", "lattice_lengths_A": [6.141, 6.141, 6.141], "face": "(110)", "cells_in_the_ending": 1, "outer_planes_before_relaxing": "TaRuSb, TaRuSb at 2.2 Å", "on_the_relaxed_bare_face": "each element's outermost atom lies at a depth of 0.0 Å for Sb, 0.3 Å for Ru and 0.4 Å for Ta", "note": "The lattice lengths are the unstrained crystal's, and the bare levels the strained film's.", "hse06_gap_eV": 1.25, "r2scan_rvv10_gap_without_spin_orbit_coupling_eV": 0.86, "spin_orbit_coupling_included": true, "bare_ionisation_energy_eV": 4.83, "bare_electron_affinity_eV": 3.59}, "fit": "2 cells of TaRuSb(110) on 1 of ZnSnSb₂(110), with [1-12] along [1-11], in 56.1 Å² and 106 atoms; the film is strained by +2.7% and +2.4% in the plane and −2.5% along its normal", "values": {"valence_offset_eV": -0.24, "conduction_offset_eV": 0.65, "work_of_separation_J_per_m2": 2.28, "shortest_distance_across_A": 2.65, "interface_dipole_eV": -0.02, "alignment": "straddling (type I), with the lower conduction edge in ZnSnSb₂ and the higher valence edge in ZnSnSb₂"}, "standard_errors": {}, "definitions": {"valence_offset_eV": "The film's valence edge less the substrate's.", "conduction_offset_eV": "The film's conduction edge less the substrate's.", "work_of_separation_J_per_m2": "The energy to part the interface into two relaxed slabs, with the film still strained.", "shortest_distance_across_A": "The shortest distance between an atom of the substrate and one of the film.", "interface_dipole_eV": "How far joining raises the film's levels against the substrate's, from where a common vacuum level puts them."}, "search": ["the learned potential PET-MAD, with D3's dispersion, relaxed 32 placings, and has a work of separation of 2.30 J/m² for this one", "ZnSnSb₂ ends, before relaxing and in one cell of its face, in ZnSnSb₂, ZnSnSb₂ at 2.3 Å", "TaRuSb ends, before relaxing and in one cell of its face, in TaRuSb, TaRuSb at 2.2 Å"], "other_endings": [], "bonding": "shortest distance across 2.65 Å (Ru–Sb, the film's atom first); contacts within 1.17 times their covalent radii and 0.7 Å of both atoms' shortest: Ru–Sb 3.6 per nm² at 2.65 Å, Sb–Zn 1.8 per nm² at 2.68 Å, Ta–Zn 1.8 per nm² at 2.72 Å, Sb–Sn 1.8 per nm² at 2.86 Å, Ta–Sn 1.8 per nm² at 2.88 Å, Ta–Sb 7.1 per nm² at 3.00–3.20 Å", "structure": {"cell_A": [[7.717, 0.0, 0.0], [-2.595, 7.268, 0.0], [0.0, 0.0, 57.6]], "symbols": "Sb Zn Sn Sb Sb Zn Sn Sb Sb Zn Sn Sb Sb Zn Sn Sb Sb Zn Sn Sb Sb Zn Sn Sb Sb Zn Sn Sb Sb Zn Sn Sb Sb Zn Sn Sb Sb Zn Sn Sb Ta Ru Sb Ta Ru Sb Ta Ru Sb Ta Ru Sb Ta Ru Sb Ta Ru Sb Ta Ru Sb Ta Ru Sb Ta Ru Sb Ta Ru Sb Ta Ru Sb Ta Ru Sb Ta Ru Sb Ta Ru Sb Ta Ru Sb Ta Ru Sb Ta Ru Sb Ta Ru Sb Ta Ru Sb Ta Ru Sb Ta Ru Sb Ta Ru Sb", "substrate_atoms": 40, "positions_from_the_learned_potential_A": [[3.66, 2.76, 6.98], [3.43, 0.21, 7.74], [6.1, 3.93, 7.73], [-1.46, 6.55, 6.94], [2.65, 6.46, 9.33], [-2.51, 7.2, 9.29], [2.55, 3.64, 9.42], [-0.06, 2.57, 9.59], [-1.38, 6.27, 11.52], [-1.3, 3.63, 11.65], [3.86, 0.0, 11.65], [3.92, 2.82, 11.77], [0.06, 2.82, 13.76], [2.56, 3.63, 13.88], [0.0, 0.0, 13.88], [2.48, 6.26, 14.0], [3.78, 2.63, 15.98], [1.26, 7.27, 16.1], [-1.3, 3.63, 16.1], [-1.24, 6.46, 16.22], [2.62, 6.46, 18.2], [0.0, 0.0, 18.32], [2.56, 3.63, 18.32], [-0.08, 2.63, 18.44], [-1.37, 6.26, 20.43], [-1.3, 3.63, 20.55], [3.86, 0.0, 20.55], [3.92, 2.82, 20.66], [0.05, 2.82, 22.64], [2.53, 3.66, 22.72], [0.01, 0.0, 22.76], [2.5, 6.27, 22.88], [3.78, 2.6, 24.79], [1.29, 7.25, 24.98], [6.41, 3.61, 24.98], [-1.21, 6.43, 25.09], [2.49, 6.56, 27.22], [5.14, 7.15, 27.15], [2.7, 3.65, 27.13], [-0.06, 2.61, 27.32], [1.34, 4.45, 50.38], [1.4, 7.13, 50.37], [3.9, 2.65, 50.66], [2.68, 0.79, 48.47], [2.6, 3.56, 48.4], [0.14, 2.58, 48.33], [1.34, 4.45, 46.25], [1.35, 7.17, 46.27], [3.97, 2.6, 46.3], [2.65, 0.81, 44.18], [2.64, 3.54, 44.17], [0.11, 2.6, 44.17], [1.35, 4.44, 42.06], [1.34, 7.17, 42.06], [3.97, 2.6, 42.06], [2.65, 0.81, 39.95], [2.64, 3.54, 39.94], [0.11, 2.6, 39.94], [1.35, 4.44, 37.83], [1.34, 7.17, 37.83], [3.97, 2.6, 37.83], [2.65, 0.81, 35.71], [2.64, 3.54, 35.71], [0.11, 2.6, 35.71], [1.35, 4.45, 33.61], [1.33, 7.17, 33.63], [3.96, 2.6, 33.58], [2.62, 0.8, 31.5], [2.61, 3.56, 31.48], [0.13, 2.58, 31.54], [1.27, 4.51, 29.44], [1.35, 7.13, 29.52], [4.03, 2.56, 29.45], [6.5, 0.81, 50.38], [-1.16, 3.49, 50.37], [-1.25, 6.28, 50.66], [5.24, 4.42, 48.47], [-2.55, 7.19, 48.4], [2.7, 6.21, 48.33], [6.5, 0.82, 46.25], [-1.22, 3.53, 46.27], [-1.19, 6.23, 46.3], [5.21, 4.44, 44.18], [-2.52, 7.17, 44.17], [2.67, 6.23, 44.17], [6.51, 0.81, 42.06], [-1.22, 3.54, 42.06], [-1.18, 6.23, 42.06], [5.21, 4.44, 39.95], [-2.52, 7.17, 39.94], [2.67, 6.23, 39.94], [6.51, 0.81, 37.83], [-1.22, 3.54, 37.83], [-1.18, 6.23, 37.83], [5.21, 4.44, 35.71], [-2.52, 7.17, 35.71], [2.67, 6.23, 35.71], [6.5, 0.82, 33.62], [-1.22, 3.54, 33.62], [-1.19, 6.23, 33.6], [5.22, 4.47, 31.49], [-2.54, 7.18, 31.5], [2.69, 6.23, 31.55], [6.48, 0.81, 29.41], [-1.17, 3.54, 29.51], [-1.24, 6.27, 29.31]], "relaxed_positions_A": [[3.66, 2.76, 6.98], [3.43, 0.21, 7.74], [6.1, 3.93, 7.73], [-1.46, 6.55, 6.94], [2.65, 6.46, 9.33], [-2.51, 7.2, 9.29], [2.55, 3.64, 9.42], [-0.06, 2.57, 9.59], [-1.38, 6.27, 11.52], [-1.3, 3.63, 11.65], [3.86, 0.0, 11.65], [3.92, 2.82, 11.77], [0.06, 2.82, 13.76], [2.56, 3.63, 13.88], [0.0, 0.0, 13.88], [2.48, 6.26, 14.0], [3.78, 2.63, 15.98], [1.26, 7.27, 16.1], [-1.3, 3.63, 16.1], [-1.24, 6.46, 16.22], [2.62, 6.46, 18.2], [0.0, 0.0, 18.32], [2.56, 3.63, 18.32], [-0.08, 2.63, 18.44], [-1.37, 6.26, 20.43], [-1.3, 3.63, 20.55], [3.86, 0.0, 20.55], [3.92, 2.82, 20.66], [0.06, 2.81, 22.63], [2.54, 3.65, 22.73], [0.02, -0.01, 22.77], [2.49, 6.27, 22.88], [3.82, 2.58, 24.76], [1.3, 7.23, 25.01], [6.45, 3.6, 24.99], [-1.21, 6.42, 25.1], [2.49, 6.52, 27.22], [5.14, 7.11, 27.16], [2.76, 3.63, 27.1], [-0.01, 2.61, 27.32], [1.3, 4.48, 50.41], [1.36, 7.16, 50.39], [3.86, 2.68, 50.69], [2.63, 0.82, 48.5], [2.56, 3.59, 48.43], [0.09, 2.61, 48.36], [1.3, 4.48, 46.28], [1.3, 7.2, 46.3], [3.93, 2.63, 46.33], [2.61, 0.84, 44.21], [2.6, 3.57, 44.2], [0.07, 2.63, 44.2], [1.31, 4.47, 42.09], [1.3, 7.2, 42.09], [3.93, 2.63, 42.09], [2.61, 0.84, 39.98], [2.6, 3.57, 39.97], [0.07, 2.63, 39.97], [1.31, 4.47, 37.86], [1.3, 7.2, 37.86], [3.93, 2.63, 37.86], [2.61, 0.84, 35.74], [2.6, 3.57, 35.74], [0.07, 2.63, 35.74], [1.31, 4.48, 33.63], [1.3, 7.2, 33.64], [3.92, 2.63, 33.61], [2.6, 0.83, 31.5], [2.59, 3.58, 31.48], [0.09, 2.61, 31.55], [1.28, 4.51, 29.41], [1.35, 7.15, 29.53], [4.02, 2.57, 29.45], [6.46, 0.84, 50.41], [-1.2, 3.52, 50.39], [-1.3, 6.31, 50.69], [5.2, 4.45, 48.5], [-2.6, 7.22, 48.43], [2.66, 6.24, 48.36], [6.45, 0.85, 46.28], [-1.26, 3.56, 46.3], [-1.23, 6.26, 46.33], [5.17, 4.47, 44.21], [-2.56, 7.2, 44.2], [2.63, 6.26, 44.2], [6.46, 0.84, 42.09], [-1.26, 3.57, 42.09], [-1.23, 6.26, 42.09], [5.17, 4.47, 39.98], [-2.56, 7.2, 39.97], [2.63, 6.26, 39.97], [6.46, 0.84, 37.86], [-1.26, 3.57, 37.86], [-1.23, 6.26, 37.86], [5.17, 4.47, 35.74], [-2.56, 7.2, 35.74], [2.63, 6.26, 35.74], [6.46, 0.84, 33.63], [-1.26, 3.57, 33.64], [-1.23, 6.26, 33.62], [5.19, 4.48, 31.48], [-2.56, 7.2, 31.49], [2.66, 6.25, 31.56], [6.49, 0.8, 29.38], [-1.18, 3.53, 29.5], [-1.23, 6.27, 29.33]], "largest_force_eV_per_A": 0.02}, "notes_on_the_results": {"warnings": ["r²SCAN all but closes ZnSnSb₂'s gap, so its edges are less sure.", "Alone, the slab of TaRuSb has states deep in its gap, as a face that isn't fully reconstructed does. Its bare levels, the dipole and the work may therefore be far from a real surface's, and so may the line-up where the crystals hardly bond."]}, "run_times": ["structure search with the learned potential PET-MAD and D3 (106 atoms): 176 s on 16 vCPUs (Intel Xeon).", "r²SCAN+rVV10 potentials and edges of a bulk crystal in our DFT code, 2 runs (3 to 8 atoms): 5 to 10 s each on 16 vCPUs (AMD EPYC).", "HSE06 band edges of a bulk crystal in our DFT code, 2 runs (3 to 8 atoms): 8 to 34 s each on 16 vCPUs (AMD EPYC, Intel Xeon).", "r²SCAN+rVV10 relaxation of a slab in our DFT code, 3 runs (40 to 106 atoms): 56 to 304 s each on 16 vCPUs (Intel Xeon).", "r²SCAN+rVV10 single point of a slab in our DFT code, 3 runs (40 to 106 atoms): 70 to 296 s each on 16 vCPUs (Intel Xeon)."]}